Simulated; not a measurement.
{"film": "amorphous In–Zn oxide (In:Zn = 1:5)", "defect": "one added F", "series": "Added F atoms in amorphous In–Zn oxide (In:Zn = 1:5), from site to site", "method": "Plane-wave PAW DFT in our DFT code, at the one k-point (¼, ¼, ¼) and at the film's own fixed lattice. r²SCAN found the structures, with the middle of a smooth cutoff at 330 eV in the searches and then at 540 eV. HSE06, DD-PBE0 and HISS are single points at those structures, at 510 eV. DD-PBE0 has 1/ε∞ = 0.253 of exact exchange, by the film's calculated ε∞, and HISS is a double range-separated hybrid. An even number of electrons was relaxed without spin, and then tested for a lower magnetic state in r²SCAN, but not in the hybrids. \"HSE06, relaxed\" is no single point, but has each structure converged again in HSE06. At each charge DFT relaxed starting structures about the site. Where a first round of those gave a form of the wanted sort, with an even number of electrons, a learned potential proposed more. The lowest form of that sort was taken, which needn't be the lowest in the cell. Where hops were searched, it then settled, step by step, into any lower minimum that it reaches with its charge kept, either over less than 0.2 eV or, if that minimum is no hop away, by a way no higher than its lowest hop. The film wasn't annealed about it. Only the ion F⁻ was searched, between the film's atoms or in the place of an O that it pushes out. The first starts lay within about 3.5 Å of the chosen O, and were followed wherever they relaxed to. A hop moves the defect by over 1.5 Å, or changes which anions are bonded to each other. It keeps its charge all the way, and in r²SCAN has a barrier back of at least 0.15 eV. Ways on which the charge leaves for a band weren't aimed at, and don't count. A move of under 2.5 Å counts only if the ion both loses a metal and gains one. Changing places with an O was hardly searched. A hop may only cross the void that it's in, and leaving that can take several times as much, so the lowest doesn't show how mobile it is. A hop's barrier is r²SCAN's highest saddle over the start, with no zero-point energy or correction for images. Where it has several, those within 0.1 eV of that one were tested too, and some lower ones, as where its prefactor is large. Its rate adds the waiting time over any of them that lengthens the wait by a quarter or more in some method. An untested one may still be the slowest. A rate is along that one way, and counts no time in any minimum but the start. A hop's end may fall further. A single hop may be undone, so these aren't the activation energies of diffusion. Climbing-image nudged elastic bands (NEBs) ran towards the likeliest neighbouring minima. A saddle was sought at each hump, and any that converged was relaxed down both sides, until saddles, or NEBs with no hump, joined the two ends, or a few rounds had run. The lowest hops found are given, with each sort of end in turn. Rates are from harmonic transition-state theory with quantum modes and no thermal expansion, times Skodje and Truhlar's tunnelling factor for a parabolic barrier. A prefactor is one saddle's rate divided by exp(−barrier/kT), so it includes the zero-point energy, which the barrier leaves out. Every method's rate has r²SCAN's prefactor, in which any other mode within 15 cm⁻¹ of zero counts as 15. The modes are the whole cell's, at the lower cutoff. Structures and charges are r²SCAN's. A way that was still unjoined after a few rounds of NEBs was dropped, unless those put it under every joined hop, in which case more were run. In, Ga and Zn count as bonded to O, F or N within 2.65, 2.35 and 2.5 Å, and to Cl within 0.35 more. Two anions are bonded within 2.1 Å, or 2.3 with Cl. A metal's count of O leaves out an added O₂. Its bond to O is broken or made if it passes that length by 0.15 Å on both sides.", "film's_making": "The film is modelled by 6 cubic, periodic and stoichiometric cells of 150 atoms, with no surface and no hydrogen of their own. A learned potential cooled each from a melt, at 30 K/ps from 1,900 to 700 K, at no pressure. Most compositions were cooled more slowly, but those like this one then tend to crystallise. 2 more of this film's cells were dropped for beginning to crystallise. r²SCAN relaxed the cells to zero pressure, though a cube keeps a shear stress of about 1 GPa, and aged them: it put a vacancy (neutral, and +2) or a proton at each O, or a hydride beside each metal atom, relaxed, undid that and relaxed again, and kept any form that was over 0.04 eV lower with no O–O or metal–metal bond. A wider search can still find lower ones. A sputtered or ALD film isn't made so, and its structure may differ.", "known_errors": "At 14 sites of seven such defects in two compositions, r²SCAN's search was repeated with about twice the starts and paths. Two, of F and Cl in an O's place, found lower starts and hadn't ended. Of the others' 14 lowest barriers, eight stayed within 0.05 eV, and six fell, by 3 to 23%, so a lower hop is often missed. Converged again in cells four times as large, in r²SCAN at the lower cutoff, 13 barriers moved by 0.06 eV (root mean square; 4% of their mean), and one of them by about 20%. Another, which moves 26 atoms, didn't converge there. At the same structures, 94 r²SCAN barriers, none of them O₂'s, differed in VASP by 0.05 eV (root mean square; 4% of their mean), and the oxide ion's by 9%. Against the RPA at the same structures, 131 barriers of F, Cl, N₂ and the oxide ion differed by 8% in r²SCAN, 4% in HSE06, 5% in DD-PBE0 and 14% in HISS (root mean squares, over their mean of 1.3 eV). These defects' prefactors weren't tested, and nor was the harmonic approximation.", "lab_check": "We know of no measured barrier or rate that is surely this defect's, so these values are unchecked.", "cell": {"atoms": "In12 Zn60 O78", "side_Å": 12.24, "film's_density_g/cm³": 5.92}, "site": "cell 2, site 143, an O that was chosen at random, apart from its cell's others", "charges": [{"charge": "−1", "start": {"it_is": "a fluoride ion", "its_anions": [{"atom": "F", "its_metals_(and_how_many_O_each_has)": "Zn at 2.03 Å (3 O), Zn at 2.13 Å (4 O), Zn at 2.46 Å (4 O), Zn at 2.47 Å (4 O), In at 2.63 Å (6 O)", "Bader_charge_e": -0.81}]}, "search": "21 relaxations at neighbouring places, 23 NEBs and 25 saddles, some of which may be the same", "hops": [{"hop": "F moves to another place", "its_move_Å": 3.68, "its_metals": {"kept": "Zn2", "lost": "InZn2", "gained": "Zn2"}, "saddles_on_the_way": 2, "film's_change": {"furthest_move": "F by 3.68 Å", "move_over_0.5_Å": "1 F, 2 O and 1 Zn", "bonds_broken": "2 Zn–O", "bonds_made": "2 Zn–O"}, "saddle": {"its_unstable_mode_moves_most": "F", "its_anions": [{"atom": "F", "its_metals_(and_how_many_O_each_has)": "Zn at 2.04 Å (3 O), Zn at 2.05 Å (4 O), Zn at 2.34 Å (5 O), Zn at 2.46 Å (4 O)", "Bader_charge_e": -0.81}], "atoms_within_3.5_Å_of_the_moving_F_xyz": "F 0.00 0.00 0.00; Zn -0.14 -2.02 0.25; Zn 1.60 0.05 1.28; Zn -1.12 1.90 0.79; Zn 1.35 1.83 -0.94; O 1.72 -1.81 0.48; O 0.92 1.93 1.40; O -1.00 -1.89 -1.52; O -0.49 2.36 -1.11; O -2.49 0.50 0.82; Zn 0.52 -1.11 -2.59; In -2.70 -0.66 -0.84; O 1.16 0.70 -2.58; Zn -0.68 1.47 -2.81", "imaginary_wavenumber_cm⁻¹": 70}, "end": {"it_is": "a fluoride ion", "its_anions": [{"atom": "F", "its_metals_(and_how_many_O_each_has)": "Zn at 1.99 Å (3 O), Zn at 2.09 Å (4 O), Zn at 2.23 Å (4 O), Zn at 2.40 Å (4 O)", "Bader_charge_e": -0.8}]}, "end_over_the_start_eV": {"r²SCAN": 0.59, "HSE06": 0.57, "DD-PBE0": 0.56, "HISS": 0.47, "HSE06, relaxed": 0.56}, "barrier_eV": {"r²SCAN": 1.06, "HSE06": 1.02, "DD-PBE0": 1.02, "HISS": 0.96, "HSE06, relaxed": 1.03}, "barrier's_range_across_methods": {"eV": 0.09, "percent_of_their_mean": 9}, "zero-point_change_eV": 0.03, "rates": {"100 °C": {"prefactor_THz": 2.4, "log10_of_the_rate_per_second": {"r²SCAN": -1.9, "HSE06": -1.4, "DD-PBE0": -1.4, "HISS": -0.6, "HSE06, relaxed": -1.5}, "range_in_decades": 1.3}, "250 °C": {"prefactor_THz": 3.1, "log10_of_the_rate_per_second": {"r²SCAN": 2.3, "HSE06": 2.6, "DD-PBE0": 2.7, "HISS": 3.2, "HSE06, relaxed": 2.6}, "range_in_decades": 0.9}, "400 °C": {"prefactor_THz": 3.4, "log10_of_the_rate_per_second": {"r²SCAN": 4.6, "HSE06": 4.9, "DD-PBE0": 4.9, "HISS": 5.3, "HSE06, relaxed": 4.9}, "range_in_decades": 0.7}}}, {"hop": "F moves to another place", "its_move_Å": 3.52, "its_metals": {"kept": "Zn", "lost": "InZn3", "gained": "InZn"}, "saddles_on_the_way": 1, "film's_change": {"furthest_move": "F by 3.52 Å", "move_over_0.5_Å": "1 F, 3 O and 1 Zn", "bonds_broken": "1 Zn–O", "bonds_made": "3 Zn–O"}, "saddle": {"its_unstable_mode_moves_most": "F", "its_anions": [{"atom": "F", "its_metals_(and_how_many_O_each_has)": "Zn at 1.99 Å (3 O), Zn at 2.13 Å (4 O), Zn at 2.50 Å (5 O)", "Bader_charge_e": -0.82}], "atoms_within_3.5_Å_of_the_moving_F_xyz": "F 0.00 0.00 0.00; Zn -0.88 0.16 -1.78; Zn 1.04 -0.49 1.79; O 0.13 1.94 -1.54; Zn -0.99 -2.22 0.59; O -0.93 -0.80 2.21; O -1.72 -1.51 -1.20; O 1.91 1.21 1.33; O 1.17 -2.25 0.84; In 2.13 1.70 -0.82; In -2.11 0.85 1.75; O -1.16 2.70 1.37; Zn -1.36 2.89 -0.64; Zn 0.72 2.68 1.80; Zn 2.77 -1.84 -0.22; O -3.37 0.53 0.18", "imaginary_wavenumber_cm⁻¹": 108}, "end": {"it_is": "a fluoride ion", "its_anions": [{"atom": "F", "its_metals_(and_how_many_O_each_has)": "Zn at 2.01 Å (4 O), Zn at 2.05 Å (4 O), In at 2.11 Å (4 O)", "Bader_charge_e": -0.8}]}, "end_over_the_start_eV": {"r²SCAN": 0.69, "HSE06": 0.73, "DD-PBE0": 0.73, "HISS": 0.77, "HSE06, relaxed": 0.73}, "barrier_eV": {"r²SCAN": 1.14, "HSE06": 1.16, "DD-PBE0": 1.15, "HISS": 1.15, "HSE06, relaxed": 1.15}, "barrier's_range_across_methods": {"eV": 0.01, "percent_of_their_mean": 1}, "zero-point_change_eV": 0.02, "rates": {"100 °C": {"prefactor_THz": 6.7, "log10_of_the_rate_per_second": {"r²SCAN": -2.6, "HSE06": -2.8, "DD-PBE0": -2.8, "HISS": -2.7, "HSE06, relaxed": -2.8}, "range_in_decades": 0.1}, "250 °C": {"prefactor_THz": 7.8, "log10_of_the_rate_per_second": {"r²SCAN": 1.9, "HSE06": 1.8, "DD-PBE0": 1.8, "HISS": 1.8, "HSE06, relaxed": 1.8}, "range_in_decades": 0.1}, "400 °C": {"prefactor_THz": 8.3, "log10_of_the_rate_per_second": {"r²SCAN": 4.3, "HSE06": 4.3, "DD-PBE0": 4.3, "HISS": 4.3, "HSE06, relaxed": 4.3}, "range_in_decades": 0.1}}}], "barriers_of_the_other_hops_that_were_found,_in_r²SCAN_at_the_lower_cutoff_eV": [1.36, 1.58, 1.64, 1.64]}], "note_on_the_runs": "A run of rough relaxations has up to four, with the time of all and the steps of the longest.", "run_times": ["rough r²SCAN relaxations of a search, in our DFT code, 6 runs (151 atoms): 119 to 721 s each on 4 vCPUs (AMD EPYC, AMD EPYC 9755, Intel Xeon).", "rough r²SCAN bands, with their saddles and descents, in our DFT code, 23 runs (151 atoms): 461 to 3,926 s each on 4 vCPUs (AMD EPYC, AMD EPYC 9755, Intel Xeon).", "r²SCAN saddle search and single point, in our DFT code, 2 runs (151 atoms): 198 to 256 s each on 8 vCPUs (AMD EPYC 9755).", "single points in HSE06, DD-PBE0, HISS, with the search for lower states, in our DFT code, 4 runs (151 atoms): 34 to 56 s each on one H100.", "HSE06 saddle search and single point, in our DFT code, 2 runs (151 atoms): 30 to 31 s each on one H100.", "r²SCAN relaxation and single point, in our DFT code, 2 runs (151 atoms): 217 to 245 s each on 8 vCPUs (AMD EPYC 9755, Intel Xeon 6975P-C).", "HSE06 relaxation and single point, in our DFT code, 2 runs (151 atoms): 26 s each on one H100.", "the whole cell's rough r²SCAN force constants, by finite differences, in our DFT code, 3 runs (151 atoms): 146 to 156 s each on one H100."]}